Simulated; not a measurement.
{"series": "Paramagnetic pairs with Ge on a site of C in diamond, at the charge 0", "what_changes": "its partner (a small v is a vacancy)", "about": "These values are gathered from the members' own records, and the series may have further members that aren't given here. A pair of members is compared in the methods that have both. The methods disagree on it if two put it in opposite orders, each by more than any stated margin, and it's otherwise too close to tell if one is within that margin. Signs are counted likewise. A percentage is null where the mean size is within the margin. Agreement between methods doesn't show that they're right.", "quantities": [{"quantity": "the principal hyperfine coupling of ¹³C, for the shell and along the axis where it's largest in HSE06, in MHz", "methods_and_checks": ["These are calculated by DFT in VASP, in HSE06, a dielectric-dependent PBE0, r²SCAN and PBEsol, all at HSE06's static structure, with no spin–orbit coupling. Even in the hybrids, a small isotropic part can be off by tens of per cent or more for that reason, as each record's tests on radicals show. Each cell has one k-point. For the same spin density a coupling goes as 1/S. Against measured couplings, HSE06's median error in size was 7% for nuclei other than transition-metal guests' own, which passed our check, and 39% for those, which missed it: d³ and d⁵ ions were too small, and the d⁷ and d⁸ ions of Co, Ni and Cu too large."], "members": [{"member": "B_C, S = 1/2", "HSE06": 36.7, "DD-PBE0": 35.5, "r²SCAN": 39.1, "PBEsol": 31.1}, {"member": "N_C, S = 1/2", "HSE06": 318.0, "DD-PBE0": 302.0, "r²SCAN": 359.0, "PBEsol": 249.0}, {"member": "v_C, S = 1", "HSE06": 74.1, "DD-PBE0": 70.0, "r²SCAN": 74.9, "PBEsol": 58.5}], "agreement": {"margin": 1.0, "all methods": {"on_each_member's_sign": {"agree": 3, "disagree": 0}, "on_each_pair's_order": {"agree": 3, "disagree": 0}}, "DD-PBE0 against HSE06": {"on_each_member's_sign": {"agree": 3, "disagree": 0}, "on_each_pair's_order": {"agree": 3, "disagree": 0}, "mean_difference": -7.1, "mean_absolute_difference_as_percent_of_the_mean_size": 5.0, "mean_absolute_difference_in_changes_between_members_as_percent_of_their_mean_size": 5.3}, "r²SCAN against HSE06": {"on_each_member's_sign": {"agree": 3, "disagree": 0}, "on_each_pair's_order": {"agree": 3, "disagree": 0}, "mean_difference": 14.7, "mean_absolute_difference_as_percent_of_the_mean_size": 10.3, "mean_absolute_difference_in_changes_between_members_as_percent_of_their_mean_size": 14.3}, "PBEsol against HSE06": {"on_each_member's_sign": {"agree": 3, "disagree": 0}, "on_each_pair's_order": {"agree": 3, "disagree": 0}, "mean_difference": -30.1, "mean_absolute_difference_as_percent_of_the_mean_size": 21.0, "mean_absolute_difference_in_changes_between_members_as_percent_of_their_mean_size": 22.5}}}]}